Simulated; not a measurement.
{"formula": "Zr8Pt3Ag", "space_group": "P4/mmm", "property": "orbital make-up of the electronic states", "method": {"name": "r²SCAN, with Löwdin's projections of the states", "program": "our DFT code", "known_error": "In our tests on 61 crystals, our DFT code and VASP agreed within 0.05 eV on a centre and 1 point on a share nine times in ten, but another choice of orbitals often changes a share by 10 to 60% of itself, and typically moves a centre by 0.1 eV, or by 0.3 for an early metal's d and 0.7 for a metal's p."}, "notes": ["Our DFT code projects the states on free atoms' orbitals, made orthogonal by Löwdin's method, and our own script averages over energy, so counts and shares are approximate.", "A shell's centre is the mean energy of the middle 80% of its filled states, over all its element's atoms, and its marks are the means around their 10% and 90% points. Its count includes its share of the bonds, so a formally empty shell has one too.", "Energies are from the Fermi level, and states are counted down to −12 eV, or −17 for Zr 4d. A shell may have gaps between its marks, so its centre is a mean and needn't be a level. Weight in a distant band can pull a mark far out, and the centre too.", "Densities of states are of both spins, and are converged to about 5%, except beside narrow peaks and in dips. Those at the Fermi level are averaged over about 0.1 eV, so beside a steep edge they take in its tail.", "The rest of the states lies in shells that aren't named, such as most elements' outer s, or in no orbital, as between the atoms. Most metals' empty p shells aren't projected on, so their neighbours' counts and shares take in part of that weight.", "These states are calculated without spin–orbit coupling, which would split Pt 5d."], "values": {"filled_shells": {"Zr 4d": {"electrons_per_atom": 3.0, "centre_eV": -1.88, "lower_mark_eV": -4.7, "upper_mark_eV": -0.5}, "Pt 5d": {"electrons_per_atom": 8.9, "centre_eV": -4.05, "lower_mark_eV": -4.9, "upper_mark_eV": -2.2}, "Ag 4d": {"electrons_per_atom": 9.7, "centre_eV": -5.35, "lower_mark_eV": -5.8, "upper_mark_eV": -4.6}}, "states_at_the_fermi_level_per_eV_per_atom": 0.48, "mean_states_per_eV_per_atom_in_ranges_from_the_fermi_level": {"−1.5 to 0 eV": 0.96, "−0.3 to 0 eV": 0.53, "0 to 0.3 eV": 0.48, "0 to 1.5 eV": 1.02}, "shares_at_the_fermi_level_percent": {"Zr 4d": 68, "Pt 5d": 11, "Ag 4d": 1, "the rest": 21}, "states_at_the_fermi_level_per_eV_per_atom_of_its_element": {"Zr 4d": 0.49, "Pt 5d": 0.2, "Ag 4d": 0.05}}, "structure": {"cell": {"a": 3.352, "c": 21.708}, "sites": [["Zr", "2g", 0, 0, 0.1681], ["Zr", "2g", 0, 0, 0.3204], ["Zr", "2h", 0.5, 0.5, 0.0762], ["Zr", "2h", 0.5, 0.5, 0.4138], ["Pt", "1a", 0, 0, 0], ["Pt", "2h", 0.5, 0.5, 0.2446], ["Ag", "1b", 0, 0, 0.5]], "relaxed_in": "r²SCAN", "starting_structure": "a guess, made by putting other elements into another crystal's structure, and relaxing or resizing it with learned potentials"}, "ground_state": {"method": "r²SCAN", "program": "our DFT code", "energy_above_hull_meV_per_atom": 38, "magnetic_order": "none"}, "notes_on_the_results": {"notes": ["Within 1.5 eV of the Fermi level the density of states, per eV and atom and averaged over about 0.1 eV, is highest (1.86) at −1.00 eV. It stays above half of that from −1.23 to −0.68 eV. Within 1.5 eV of the Fermi level it is lowest (0.48) at +0.15 eV."]}, "run_times": {"this_property": ["Our DFT code, r²SCAN single point with density of states (12 atoms, 363 k-points, 1,200-point k-mesh for the density of states): 24 s on 16 vCPUs (AMD EPYC)."]}}